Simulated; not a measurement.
{"title": "Diffusion of Mo through ordered Ta₄N₃, as an interstitial", "series": ["Guests in ordered Ta₄N₃, between the sites", "Mo in conducting nitrides, between the sites"], "method": "Plane-wave PAW DFT in our DFT code, in a neutral periodic cell of the ideal crystal, of fixed size, at 0 K, with no zero-point energy or spin–orbit coupling. The learned potential PET-MAD-S 1.6 proposed starting structures, and gives none of the values. r²SCAN relaxed them with quicker settings: a 2×2×2 k-mesh, a smearing of 0.2 eV, coarser grids, larger cores for a host's late metals, and plane waves that fade out around 390 eV. r²SCAN's energies are single points at those structures, on a 6×6×6 mesh (interpolated from a coarser one) with that cutoff at 510 eV and a search for lower electronic and magnetic states, and are extrapolated from a smearing of 0.1 eV to none. PBEsol, RPBE and optB86b-vdW gave single points on the coarse mesh, with spin only where r²SCAN has moments and with those structures stretched to each one's own lattice, and take r²SCAN's correction for the mesh. HSE06 did likewise at r²SCAN's lattice, for r²SCAN's lowest form and highest saddle alone, though a hybrid on so coarse a mesh is unreliable in a conductor. Tantalum has 13 valence electrons.", "search": "The potential found 44 forms and tried 167 paths between them. r²SCAN then made 31 relaxations, screened the saddles that could matter by single points, and made 29 climbing-image elastic bands, from bent starts. No saddle's vibrations were calculated. The search lets the guest push out a host atom that stays near, but adds no other defect to the ideal crystal. This is diffusion through the perfect lattice, while in a real film grain boundaries are often much faster.", "definitions": "The migration barrier is the highest saddle of the lowest path found on which the guest can travel without end, over the defect's lowest form. The highest saddle over the guest's own element is the solution energy plus the barrier. The guest comes from body-centred cubic Mo. A relaxation volume is by how much the defect would swell the crystal at a fixed shape (which the bulk modulus also assumes), and directions are on the conventional cell's three axes.", "known_errors": "Interstitials' barriers in compounds haven't been checked against measurements. In tests, a final mesh 1.6 times as dense moved 9 barriers by 0.01 eV on average (0.4% of their size, and 0.03 eV at most), and 21 vacancies' formation energies by 0.03 eV on average (1.4% of their size, and 0.13 eV at most). Cells of twice the size moved 14 barriers by 0.09 eV on average (3.0% of their size, and 0.39 eV at most), and 12 vacancies' formation energies by 0.07 eV on average (2.3% of their size, and 0.29 eV at most). VASP in our DFT code's place moved 7 barriers by 0.01 eV on average (0.3% of their size, and 0.02 eV at most), and 4 vacancies' formation energies by 0.01 eV on average (0.3% of their size, and 0.02 eV at most). The search can miss a lower path or form. Of 53 routes that a test searched again, twice as hard and with other potentials, 4 ended with a saddle or a resting form over 0.1 eV lower, and 2 with one that much higher, by up to 23% of the barrier. ", "doubts": ["Some of these results are doubtful; see the notes after them."], "host": {"name": "ordered Ta₄N₃", "structure": "Nb₄N₃ type, which is rock salt with ordered vacancies on a quarter of the nitrogen sites", "space_group": "I4/mmm (139)", "r²SCAN lattice constants, Å": [4.381, 4.381, 8.578], "r²SCAN bulk modulus, GPa": 324, "supercell": "112 sites, at least 12.26 Å from their images", "formation energy, eV per atom": {"r²SCAN": -1.06, "PBEsol": -1.1, "RPBE": -0.75, "optB86b-vdW": -1.09}, "r²SCAN mean Bader charges, e": {"Ta": 1.41, "N": -1.89}}, "values": {"migration barrier, eV": {"r²SCAN": 2.55, "PBEsol": 2.74, "RPBE": 2.37, "optB86b-vdW": 2.63, "HSE06": 2.62}, "solution energy, eV": {"r²SCAN": 8.38, "PBEsol": 8.15, "RPBE": 7.89, "optB86b-vdW": 8.0}, "highest saddle over the guest's own element, eV": {"r²SCAN": 10.92, "PBEsol": 10.89, "RPBE": 10.26, "optB86b-vdW": 10.63}, "directions": "That barrier is for travel in all three dimensions.", "agreement": "r²SCAN, PBEsol, RPBE and optB86b-vdW put the migration barrier from 2.37 to 2.74 eV, a spread of 15% of r²SCAN's value."}, "rates": {"about": "Each is log₁₀ of a rate in s⁻¹, as ν exp(−E/kT) with that functional's energy. ν is 13 THz, the frequency in a sine-shaped well of the limiting hop's r²SCAN height, length and mass. That leaves out the entropy and the number of equivalent hops, which can add two or more decades, and an error of 0.1 eV is 0.75 decades at 400 °C.", "one interstitial's passages over the highest saddle": {"100 °C": {"r²SCAN": -21.3, "PBEsol": -23.9, "RPBE": -18.9, "optB86b-vdW": -22.4}, "400 °C": {"r²SCAN": -5.9, "PBEsol": -7.4, "RPBE": -4.6, "optB86b-vdW": -6.6}, "800 °C": {"r²SCAN": 1.2, "PBEsol": 0.2, "RPBE": 2.0, "optB86b-vdW": 0.8}}}, "the lowest form, in r²SCAN": {"form": "The guest lies off the sites, 1.69 Å from the nearest.", "guest's nearest atoms' distances, Å": {"N": [2.3, 2.3, 2.34], "Ta": [2.36, 2.36, 2.36, 2.63, 2.78, 2.78, 2.95]}, "guest's Bader charge, e": -0.21, "guest's Bader volume, Å³": 14.2, "guest's moment, μB": 0.0, "relaxation volume, Å³": 19.1, "atoms around the guest (x y z from it, Å)": "N 0.54 1.58 1.58; N -1.58 -0.54 1.58; N -1.62 1.62 -0.49; Ta 0.71 2.15 -0.66; Ta -2.15 -0.71 -0.66; Ta 0.84 -0.84 2.04; Ta 0.49 -0.49 -2.54; Ta 0.49 -2.69 -0.46; Ta 2.69 -0.49 -0.46; Ta -1.64 1.64 1.83; N 0.56 1.76 -2.71; N -1.76 -0.56 -2.71; N 2.77 1.73 -0.48; N -1.73 -2.77 -0.48; N 0.53 -2.85 1.69; N 2.86 -0.53 1.69"}, "the highest saddle, in r²SCAN": {"on a hop in which": "an atom of N moves 1.8 Å", "guest's nearest atoms' distances, Å": {"N": [2.08, 2.21, 2.23], "Ta": [2.26, 2.41, 2.47]}, "guest's Bader charge, e": 0.03, "guest's Bader volume, Å³": 14.2, "guest's moment, μB": 0.0, "relaxation volume, Å³": 25.5, "atoms around the guest (x y z from it, Å)": "N 1.12 -1.58 0.76; N -1.12 -0.33 1.87; N -1.12 1.89 -0.39; Ta -1.52 -0.83 -1.46; Ta 1.23 2.01 -0.47; Ta 1.21 -0.19 2.14; Ta -1.14 1.84 1.74; Ta 1.10 -0.37 -2.64; Ta 0.95 -2.79 -0.70; N -1.24 -2.75 -0.52; Ta 3.03 -0.43 -0.55; Ta -0.99 -2.47 1.65; Ta -1.17 1.81 -2.53; N 1.01 1.84 -2.68; N -3.39 -0.42 -0.48"}, "path": {"about": "Energies here are r²SCAN's with the quicker settings, over form A, which is the lowest with the final ones. These hops can be repeated without end, and each round advances the guest by 3.1 Å along [1 -1 0] on average.", "forms": {"A": {"energy, eV": 0.0, "form": "The guest lies off the sites, 1.69 Å from the nearest."}, "B": {"energy, eV": 0.59, "form": "The guest lies off the sites, 1.1 Å from the nearest. Empty or shared site: Ta (1.1 Å from the guest). An atom of Ta (2.3 Å from the guest) lies off the sites, 2.13 Å from an atom of N."}, "C": {"energy, eV": 2.18, "form": "The guest lies off the sites, 1.1 Å from the nearest. Empty or shared sites: N (1.1 Å from the guest), Ta (1.5 Å from the guest). An atom of N (2.1 Å from the guest) lies off the sites, 1.93 Å from an atom of Ta. An atom of Ta (2.3 Å from the guest) lies off the sites, 2.13 Å from an atom of N."}, "D": {"energy, eV": 1.03, "form": "The guest lies off the sites, 1.23 Å from the nearest. Empty or shared sites: Ta (1.2 Å from the guest), N (1.5 Å from the guest). An atom of Ta (2.3 Å from the guest) lies off the sites, 2.12 Å from an atom of N. An atom of N (2.8 Å from the guest) lies off the sites, 2.1 Å from an atom of Ta."}, "E": {"energy, eV": 0.73, "form": "The guest lies off the sites, 1.22 Å from the nearest. Empty or shared sites: Ta (1.2 Å from the guest), N (1.5 Å from the guest). An atom of Ta (2.3 Å from the guest) lies off the sites, 2.13 Å from an atom of N. An atom of N (3.6 Å from the guest) lies off the sites, 2.14 Å from an atom of Ta."}, "F": {"energy, eV": 0.81, "form": "The guest lies off the sites, 1.55 Å from the nearest. Empty or shared sites: Ta (1.5 Å from the guest), N (1.6 Å from the guest), Ta (1.6 Å from the guest). An atom of Ta (2.3 Å from the guest) lies off the sites, 2.06 Å from an atom of N. An atom of Ta (2.3 Å from the guest) lies off the sites, 2.0 Å from an atom of N. An atom of N (3.6 Å from the guest) lies off the sites, 2.08 Å from an atom of Ta."}, "G": {"energy, eV": 0.63, "form": "The guest lies off the sites, 1.72 Å from the nearest. Empty or shared site: N (3.1 Å from the guest). An atom of N (4.1 Å from the guest) lies off the sites, 2.13 Å from an atom of Ta."}}, "hops": [{"from": "A", "to": "B", "in which": "the guest moves 2.2 Å and an atom of Ta moves 1.5 Å", "top, eV": 2.61}, {"from": "B", "to": "C", "in which": "an atom of N moves 1.51 Å", "top, eV": 2.42}, {"from": "C", "to": "D", "in which": "an atom of N moves 1.8 Å", "top, eV": 2.63}, {"from": "D", "to": "E", "in which": "the guest moves 1.14 Å and an atom of Ta moves 1.01 Å", "top, eV": 1.26}, {"from": "E", "to": "F", "in which": "the guest moves 1.12 Å", "top, eV": 1.07}, {"from": "F", "to": "G", "in which": "the guest moves 1.64 Å", "top, eV": 1.3}, {"from": "G", "to": "G", "in which": "the guest moves 1.12 Å", "top, eV": 1.72}, {"from": "G", "to": "F", "in which": "the guest moves 1.64 Å", "top, eV": 1.3}, {"from": "F", "to": "E", "in which": "the guest moves 1.12 Å", "top, eV": 1.07}, {"from": "E", "to": "D", "in which": "the guest moves 1.14 Å and an atom of Ta moves 1.01 Å", "top, eV": 1.26}, {"from": "D", "to": "C", "in which": "an atom of N moves 1.8 Å", "top, eV": 2.63}, {"from": "C", "to": "B", "in which": "an atom of N moves 1.51 Å", "top, eV": 2.42}, {"from": "B", "to": "B", "in which": "the guest moves 1.22 Å and an atom of Ta moves 1.11 Å", "top, eV": 1.45}, {"from": "B", "to": "A", "in which": "the guest moves 2.2 Å and an atom of Ta moves 1.5 Å", "top, eV": 2.61}]}, "notes_on_the_results": {"doubts": ["In r²SCAN this ideal crystal would gain by forming vacancies at any chemical potentials, so a real one probably differs from it, and nothing is given for an equilibrium.", "The search stopped with hops still untried that might give a lower path."]}, "run_times": ["r²SCAN relaxation of the perfect supercell, in our DFT code (112 atoms): 73 s on 16 vCPUs (AMD EPYC).", "r²SCAN single points at the full cutoff, on the fine mesh with a search for lower electronic states, and on the coarse mesh, in our DFT code, 7 runs (112 to 113 atoms): 1,028 to 3,723 s each on 16 vCPUs (AMD EPYC, AMD EPYC 9755, Intel Xeon).", "single points in PBEsol, RPBE, optB86b-vdW, in our DFT code, 2 runs (112 to 113 atoms): 108 to 797 s each on 8 vCPUs (AMD EPYC).", "relaxations of a reference crystal or molecule in each functional, in our DFT code, 8 runs (1 to 7 atoms): 5 to 128 s each on 8 vCPUs (AMD EPYC).", "a search for forms and paths with the learned potential PET-MAD-S 1.6, which only proposes structures, 2 runs (113 atoms): 2,316 to 3,461 s each on 8 vCPUs (AMD EPYC, Intel Xeon).", "a stretch of the search for the lowest path, which is many r²SCAN relaxations and elastic bands, in our DFT code, 7 runs (113 atoms): 831 to 4,021 s each on 16 vCPUs (AMD EPYC, Intel Xeon).", "single points in HSE06, in our DFT code (113 atoms): 54 s on one H100."]}